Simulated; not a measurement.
{"material": "amorphous Si₅₂Al₄₀Y₈ oxynitride with 7% N", "family": "silicate, aluminate and oxynitride glasses", "design": {"Al": 40, "Mg": 0, "Sr": 0, "La": 0, "Y": 8, "Sc": 0, "Ta": 0, "Ti": 0, "nitrogen": 7}, "nominal_atomic_percent": {"Si": 19.26, "Al": 14.81, "Y": 2.96, "O": 58.56, "N": 4.41}, "method": "One small cell of this glass, which a learned potential quenched from the melt. r²SCAN in the DFT code relaxed the atoms without spin, in a cell whose volume the potential had set, and HSE06 was run on the result. A gap lies between a cell's highest filled and lowest empty levels at Γ, so tail and defect states count. The formation energy is from the elements' crystals and O₂ and N₂ molecules, with no correction. The quench is many orders of magnitude faster than any real melt's, and the glass has no hydrogen or pores, so a deposited film may be denser or lighter. This composition may crystallise, unmix or lose nitrogen when it is really melted.", "check_against_measurements": "None of these values has been checked against measurements.", "atoms_in_the_cell": {"Al": 12, "N": 4, "O": 47, "Si": 16, "Y": 2}, "shows_crystalline_order": false, "formation_energy_ev_per_atom": -2.827, "r2scan_gap_ev": 3.648, "hse06_gap_ev": 4.601, "relaxation": {"converged": true, "steps": 7, "energy_change_ev": -0.113, "largest_force_left_ev_per_angstrom": 0.046}, "structure_from_the_learned_potential": {"cubic_cell_side_angstrom": 10.228, "positions_angstrom": {"Al": [[3.189, 6.862, 4.413], [1.538, 9.789, 5.651], [9.562, 2.95, 2.231], [8.13, 9.18, 8.928], [6.806, 7.067, 0.226], [6.211, 0.198, 5.332], [5.646, 5.483, 4.071], [8.692, 1.453, 9.935], [0.785, 2.444, 5.274], [0.778, 0.558, 8.054], [9.109, 0.353, 4.042], [5.84, 5.018, 6.994]], "N": [[6.796, 5.235, 0.457], [2.63, 2.753, 1.183], [7.496, 0.183, 0.119], [9.948, 2.062, 3.822]], "O": [[10.067, 1.884, 0.879], [9.572, 5.25, 4.353], [8.411, 7.586, 4.706], [4.931, 1.391, 5.544], [6.377, 4.469, 5.389], [2.085, 6.271, 3.282], [5.505, 2.791, 0.956], [9.969, 3.695, 6.129], [6.461, 7.984, 8.927], [2.598, 7.972, 5.69], [1.622, 1.425, 9.248], [7.227, 4.852, 8.01], [5.863, 9.629, 3.83], [9.394, 0.386, 8.671], [5.548, 6.724, 6.745], [6.373, 8.235, 1.674], [4.248, 4.178, 7.151], [4.211, 0.545, 0.722], [2.707, 2.864, 5.147], [0.236, 4.392, 1.748], [7.743, 3.356, 2.4], [2.278, 6.851, 8.288], [4.125, 8.634, 7.792], [3.962, 5.277, 4.863], [9.361, 6.708, 2.162], [8.159, 3.033, 9.599], [4.244, 1.87, 3.092], [2.743, 8.552, 10.178], [9.223, 5.457, 9.837], [3.784, 8.812, 2.322], [4.894, 7.175, 3.797], [10.1, 9.312, 5.149], [1.584, 9.291, 7.44], [1.814, 5.053, 6.069], [7.751, 1.018, 5.014], [10.211, 6.726, 6.344], [7.2, 5.845, 3.328], [8.595, 9.673, 2.635], [1.736, 0.193, 1.402], [6.312, 9.345, 6.674], [8.709, 8.485, 7.394], [0.917, 1.153, 6.409], [5.15, 4.591, 2.616], [1.211, 6.427, 0.476], [8.376, 8.072, 0.255], [2.622, 0.342, 4.563], [3.733, 6.093, 0.284]], "Si": [[5.256, 8.509, 2.919], [8.648, 6.414, 3.594], [7.807, 9.297, 1.299], [10.038, 5.768, 0.988], [0.226, 5.236, 5.771], [6.352, 4.044, 1.618], [3.692, 1.527, 4.553], [2.547, 6.966, 9.91], [2.697, 8.084, 7.349], [7.843, 4.587, 9.464], [4.152, 2.025, 1.455], [9.294, 8.052, 5.994], [1.501, 1.631, 0.608], [5.652, 8.138, 7.482], [3.115, 9.619, 1.084], [3.241, 4.287, 5.926]], "Y": [[8.015, 3.224, 4.795], [2.79, 4.926, 1.851]]}}, "structure_relaxed_by_dft": {"cubic_cell_side_angstrom": 10.228, "positions_angstrom": {"Al": [[3.179, 6.857, 4.408], [1.545, 9.785, 5.66], [9.565, 2.953, 2.228], [8.118, 9.182, 8.935], [6.756, 7.062, 0.244], [6.198, 0.185, 5.338], [5.665, 5.512, 4.059], [8.688, 1.452, 9.933], [0.788, 2.435, 5.268], [0.772, 0.559, 8.068], [9.111, 0.335, 4.041], [5.834, 5.021, 6.993]], "N": [[6.8, 5.224, 0.448], [2.649, 2.76, 1.161], [7.503, 0.178, 0.11], [9.944, 2.043, 3.823]], "O": [[10.068, 1.882, 0.879], [9.545, 5.233, 4.353], [8.422, 7.577, 4.708], [4.956, 1.413, 5.546], [6.409, 4.52, 5.379], [2.08, 6.307, 3.264], [5.519, 2.779, 0.959], [9.98, 3.682, 6.129], [6.45, 7.991, 8.931], [2.607, 7.958, 5.711], [1.638, 1.384, 9.267], [7.244, 4.875, 8.001], [5.803, 9.658, 3.824], [9.377, 0.389, 8.655], [5.489, 6.723, 6.79], [6.341, 8.258, 1.674], [4.245, 4.166, 7.123], [4.202, 0.524, 0.737], [2.705, 2.853, 5.135], [0.237, 4.385, 1.744], [7.741, 3.346, 2.419], [2.318, 6.852, 8.307], [4.119, 8.688, 7.802], [3.964, 5.26, 4.818], [9.407, 6.694, 2.168], [8.178, 3.047, 9.61], [4.24, 1.855, 3.081], [2.672, 8.595, 10.168], [9.248, 5.46, 9.824], [3.738, 8.787, 2.321], [4.892, 7.19, 3.805], [10.113, 9.294, 5.16], [1.576, 9.288, 7.436], [1.816, 5.045, 6.015], [7.757, 0.978, 5.029], [10.2, 6.692, 6.355], [7.207, 5.89, 3.29], [8.556, 9.68, 2.64], [1.724, 0.214, 1.453], [6.319, 9.326, 6.669], [8.707, 8.463, 7.395], [0.915, 1.148, 6.41], [5.167, 4.598, 2.61], [1.265, 6.372, 0.486], [8.326, 8.049, 0.273], [2.653, 0.316, 4.585], [3.793, 6.195, 0.304]], "Si": [[5.224, 8.524, 2.913], [8.66, 6.418, 3.579], [7.783, 9.299, 1.292], [10.06, 5.763, 0.978], [0.222, 5.22, 5.749], [6.358, 4.04, 1.609], [3.715, 1.518, 4.552], [2.565, 6.996, 9.925], [2.704, 8.098, 7.365], [7.863, 4.6, 9.462], [4.16, 2.014, 1.435], [9.299, 8.026, 6.003], [1.505, 1.641, 0.621], [5.631, 8.149, 7.504], [3.082, 9.634, 1.104], [3.251, 4.287, 5.898]], "Y": [[8.003, 3.187, 4.807], [2.832, 4.952, 1.827]]}}, "run_times": ["a learned potential's quench at 7 K/ps in LAMMPS, 4 melts to a run, 4 runs (400 to 402 atoms): 3,884 to 4,597 s each on 4 vCPUs (AMD EPYC).", "a learned potential's quench of 6 small cells in LAMMPS (81 atoms): 253 s on 4 vCPUs (AMD EPYC).", "r²SCAN relaxation, 6 runs (81 atoms): 35 to 66 s each on 16 vCPUs (AMD EPYC).", "r²SCAN single point, 6 runs (81 atoms): 6 to 10 s each on 16 vCPUs (AMD EPYC).", "HSE06 single point, 6 runs (81 atoms): 12 to 23 s each on 16 vCPUs (AMD EPYC)."]}